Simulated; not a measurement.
{"formula": "Sr2GaCmO5", "space_group": "Fmmm", "property": "altermagnetism and spin splitting", "method": {"name": "r²SCAN", "program": "dft", "known_error": "Its classing of a given order agreed with a second analysis for all 137 antiferromagnets in our tests, so it is as sure as the calculated order and structure."}, "notes": ["These values belong to the calculated collinear order, which may well not be the real one, and another order would have others.", "The values leave out spin–orbit coupling.", "The remaining notes are on the crystal's structure and ground state.", "Nearly all the compounds of Cm from which the hull is built are copies of like elements' compounds, so a missing competing phase is likelier than usual.", "The gap in r²SCAN is typically 20 to 30% too narrow, by our tests.", "With spin–orbit coupling a gap in r²SCAN is usually too narrow, so it needn't be nearer the real one than the gap without.", "r²SCAN can choose the wrong magnetic order, or give one to a crystal that really has none."], "values": {"is_altermagnet": false, "largest_spin_moment_within_a_sphere_μB": 6.35}, "structure": {"cell": {"a": 9.523, "b": 9.516, "c": 11.261}, "sites": [["Sr", "8f", 0.25, 0.25, 0.25], ["Sr", "8h", 0, 0.173, 0], ["Ga", "8i", 0, 0, 0.2477], ["Cm", "8g", 0.3218, 0, 0], ["O", "8e", 0.25, 0.25, 0], ["O", "16m", 0, 0.1416, 0.3571], ["O", "16n", 0.1506, 0, 0.1445]], "relaxed_in": "r²SCAN", "starting_structure": "a guess, made by putting other elements into another crystal's structure, with its cell estimated from like compounds, by learned potentials and a fit to DFT's volumes"}, "ground_state": {"method": "r²SCAN", "program": "dft", "energy_above_hull_meV_per_atom": 11, "magnetic_order": "antiferromagnetic"}, "notes_on_the_results": {"notes": ["In the calculated order, spins are opposed in all of the Cm–Cm pairs at 3.39 Å. The real crystal's pattern can be another.", "It isn't an altermagnet, since an inversion takes one spin's atoms to the other's, which makes the two spins' bands the same at every k-point. None of the orders that were searched is one."]}}